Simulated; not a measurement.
{"subject": "Diffusion of N as an interstitial along the (101) twin boundary of NiSi (MnP type)", "series": ["Interstitials diffusing along the (101) twin boundary of NiSi (MnP type), in which the moving element changes", "Diffusion of N as an interstitial along grain boundaries of NiSi (MnP type), in which the boundary changes"], "method": "Plane-wave PAW r²SCAN, at a cutoff of 510 eV, with no spin–orbit coupling, zero-point energy, tunnelling or entropy. The periodic cell has 224 sites and one defect, 10.1 Å from its images. Its size is fixed, as are the atoms at its second boundary, 13.3 Å away. The perfect crystal's cell has 96 sites, and meshes that are about as dense. A learned potential proposed the defect's forms and the hops between them, some of several atoms at once, within about 4.5 Å of the boundary. An optimiser of ours then relaxed on r²SCAN's forces the forms that might be lowest, and the forms and saddles of the lowest routes, aiming at 0.03 eV/Å, on 4 k-points and with a Gaussian smearing of 0.25 eV. Those runs had no spin. Hops in which atoms pass from site to site in a ring round the cell, or that take an antisite about half its width from the rest of the defect, were left out. Each relaxed hop was traced from end to end, in steps that move no atom by more than about 1 Å, so a short one may have no points but its ends and its top. No frequencies were calculated. Each energy is a single point on 21 k-points, with a search for lower electronic states, extrapolated from a smearing of 0.15 eV. There the program solves a few k-points and interpolates to the rest, and the search's trials take a coarser mesh. The other methods are such single points on r²SCAN's deciding structures, on 21 k-points, scaled to their own volume of NiSi: PBEsol (480 eV, lengths × 0.9978) and RPBE (480 eV, lengths × 1.0162). Lengths, charges and moments are r²SCAN's. A route is a chain of hops that carries N on without end, at least partly along the named direction, and its migration barrier is its highest point over that defect's lowest form. Each migration barrier counts from the lowest state in its own cell, so where the boundary binds the mover it can have a higher one than the crystal and still carry more.", "known_errors": "In random cases without a gap, a second search, twice as hard and on another potential, changed the easiest direction's value by 0.03 eV on average (2% of the mean value), and by over 0.1 eV in 4 of 32, and the other direction's by 0.02 eV on average (1% of the mean value), and by over 0.1 eV in 3 of 32. In tests, mostly of metals' grain boundaries, a new search in a cell of about twice the area changed the easiest direction's value by 0.15 eV on average (8% of the mean value), and by over 0.1 eV in 7 of 12, and the other direction's by 0.13 eV on average (6% of the mean value), and by over 0.1 eV in 3 of 11. One ordered boundary or interface at 0 K isn't a real one, which is more disordered and has many routes.", "lab_check": "Too few measurements could be compared to pass or fail our migration barriers in conducting compounds. The mean error of r²SCAN was 1.56 eV for 3 loosely measured activation energies of guests in films of TiN (205% of their size, with all of ours too high). Such measurements disagree widely, and a film may have open gaps between its grains.", "clean_boundary": {"method": "r²SCAN", "crystal": "MnP type", "disorientation_deg": 85.01, "energy_J_m2": 0.573, "excess_volume_A": 0.15, "roomiest_hole_radius_A": 2.06, "roomiest_hole_radius_in_the_bulk_A": 1.93, "repeat_in_coincidence_cells": 2, "found_by": "A search of 978 trials on interatomic potentials, ranked by the learned PET-MAD, varied the grains' slide, the boundary's number of atoms and its repeat, at the crystal's composition. r²SCAN relaxed the lowest candidates, and this is the lowest of those that ended soundly, or the simplest that ties with it."}, "doubts": ["Some of these results are doubtful; see the notes after them."], "in_the_perfect_crystal": [{"defect": "N as an interstitial", "searched": {"PET-MAD": {"starts": 37, "forms": 4, "paths": 64}, "r²SCAN": {"forms": 4, "paths": 3, "further_tops_looked_at": 2}}, "forms": [{"form": "A", "N": {"neighbours_A": {"Si": [1.71, 1.82], "Ni": [1.93, 1.99, 1.99]}, "next_atom_beyond_those_A": 2.83, "Voronoi_volume_A3": 8.4, "Bader_charge_e": -2.02}, "over_the_lowest_form_eV": {"r²SCAN": 0.0}}, {"form": "B", "N": {"neighbours_A": {"Si": [1.8, 1.82, 1.82], "Ni": [1.92]}, "next_atom_beyond_those_A": 2.88, "Voronoi_volume_A3": 9.9, "Bader_charge_e": -2.26}, "atoms_between_sites": ["N", "Ni"], "host_atoms_well_off_their_sites": 1, "over_the_lowest_form_eV": {"r²SCAN": 0.19}}, {"form": "C", "N": {"neighbours_A": {"Si": [1.75, 1.78, 1.78], "Ni": [1.89]}, "next_atom_beyond_those_A": 2.66, "Voronoi_volume_A3": 8.9, "Bader_charge_e": -2.27}, "over_the_lowest_form_eV": {"r²SCAN": 0.26}}, {"form": "D", "N": {"neighbours_A": {"Si": [1.77, 1.85, 1.86], "Ni": [1.85, 2.11]}, "next_atom_beyond_those_A": 2.9, "Voronoi_volume_A3": 8.3, "Bader_charge_e": -2.2}, "over_the_lowest_form_eV": {"r²SCAN": 0.73}}], "main_hops": [{"hop": 1, "between_forms": ["C", "B"], "atoms_that_move_A": [["Ni", 1.32], ["N", 1.24]], "N_at_the_top": {"neighbours_A": {"Si": [1.8, 1.8], "Ni": [1.99, 1.99]}, "next_atom_beyond_those_A": 2.36, "Voronoi_volume_A3": 9.2, "Bader_charge_e": -1.99}, "top_over_its_two_ends_eV": {"r²SCAN": [0.53, 0.6]}, "top_over_the_lowest_form_eV": {"r²SCAN": 0.79}}, {"hop": 2, "between_forms": ["C", "D"], "atoms_that_move_A": [["N", 1.15]], "N_at_the_top": {"neighbours_A": {"Si": [1.7, 1.77], "Ni": [1.81]}, "next_atom_beyond_those_A": 2.24, "Voronoi_volume_A3": 9.2, "Bader_charge_e": -1.99}, "top_over_its_two_ends_eV": {"r²SCAN": [0.62, 0.14]}, "top_over_the_lowest_form_eV": {"r²SCAN": 0.87}}, {"hop": 3, "between_forms": ["B", "D"], "atoms_that_move_A": [["Ni", 1.87], ["N", 1.27]], "N_at_the_top": {"neighbours_A": {"Si": [1.74, 1.76], "Ni": [1.85, 1.93]}, "next_atom_beyond_those_A": 2.28, "Voronoi_volume_A3": 8.4, "Bader_charge_e": -2.06}, "top_over_its_two_ends_eV": {"r²SCAN": [0.7, 0.16]}, "top_over_the_lowest_form_eV": {"r²SCAN": 0.89}}], "lowest_route_in_any_direction": {"hops_in_a_repeat": 6, "repeat_A": 5.11, "highest_hop": 3, "migration_barrier_eV": {"r²SCAN": 0.89, "PBEsol": 0.74, "RPBE": 0.73}}}], "at_the_boundary": [{"defect": "N as an interstitial", "searched": {"PET-MAD": {"starts": 142, "forms": 93, "paths": 656}, "r²SCAN": {"forms": 18, "paths": 14, "further_tops_looked_at": 17}}, "forms": [{"form": "A", "N": {"height_A": 1.7, "neighbours_A": {"Si": [1.81, 1.81, 1.89, 1.97]}, "next_atom_beyond_those_A": 3.04, "Voronoi_volume_A3": 10.6, "Bader_charge_e": -2.43}, "atoms_between_sites": ["N", "Ni", "Si", "Si"], "host_atoms_well_off_their_sites": 3, "over_the_lowest_form_eV": {"r²SCAN": 0.0}}, {"form": "B", "N": {"height_A": 1.69, "neighbours_A": {"Si": [1.81, 1.81, 1.89, 1.97]}, "next_atom_beyond_those_A": 3.04, "Voronoi_volume_A3": 10.6, "Bader_charge_e": -2.43}, "atoms_between_sites": ["N", "Ni", "Si"], "host_atoms_well_off_their_sites": 2, "over_the_lowest_form_eV": {"r²SCAN": 0.0}}, {"form": "C", "N": {"height_A": 2.23, "neighbours_A": {"Si": [1.77, 1.77, 1.79], "Ni": [1.94]}, "next_atom_beyond_those_A": 2.86, "Voronoi_volume_A3": 9.3, "Bader_charge_e": -2.31}, "atoms_between_sites": ["N", "Ni"], "host_atoms_well_off_their_sites": 1, "over_the_lowest_form_eV": {"r²SCAN": 0.54}}, {"form": "D", "N": {"height_A": 0.81, "neighbours_A": {"Si": [1.77, 1.86, 2.06], "Ni": [1.97, 2.1]}, "next_atom_beyond_those_A": 2.87, "Voronoi_volume_A3": 9.8, "Bader_charge_e": -2.05}, "atoms_between_sites": ["N", "Ni", "Ni", "Si"], "host_atoms_well_off_their_sites": 1, "over_the_lowest_form_eV": {"r²SCAN": 0.62}}, {"form": "E", "N": {"height_A": 0.82, "neighbours_A": {"Si": [1.77, 1.86, 2.06], "Ni": [1.97, 2.1]}, "next_atom_beyond_those_A": 2.87, "Voronoi_volume_A3": 9.8, "Bader_charge_e": -2.05}, "atoms_between_sites": ["N", "Ni", "Si"], "host_atoms_well_off_their_sites": 2, "over_the_lowest_form_eV": {"r²SCAN": 0.62}}, {"form": "F", "N": {"height_A": 0.82, "neighbours_A": {"Si": [1.77, 1.86, 2.06], "Ni": [1.97, 2.1]}, "next_atom_beyond_those_A": 2.87, "Voronoi_volume_A3": 9.8, "Bader_charge_e": -2.05}, "atoms_between_sites": ["N", "Ni", "Si"], "host_atoms_well_off_their_sites": 2, "over_the_lowest_form_eV": {"r²SCAN": 0.62}}, {"form": "G", "N": {"height_A": 0.82, "neighbours_A": {"Si": [1.77, 1.86, 2.06], "Ni": [1.97, 2.09]}, "next_atom_beyond_those_A": 2.87, "Voronoi_volume_A3": 9.8, "Bader_charge_e": -2.05}, "atoms_between_sites": ["N", "Ni", "Si"], "host_atoms_well_off_their_sites": 1, "over_the_lowest_form_eV": {"r²SCAN": 0.62}}, {"form": "H", "N": {"height_A": 0.96, "neighbours_A": {"Si": [1.79, 1.82, 1.82], "Ni": [1.91]}, "next_atom_beyond_those_A": 2.69, "Voronoi_volume_A3": 9.9, "Bader_charge_e": -2.22}, "atoms_between_sites": ["N", "Si"], "host_atoms_well_off_their_sites": 1, "over_the_lowest_form_eV": {"r²SCAN": 0.84}}, {"form": "I", "N": {"height_A": 0.34, "neighbours_A": {"Si": [1.8, 1.82], "Ni": [1.89, 2.13, 2.13]}, "next_atom_beyond_those_A": 2.9, "Voronoi_volume_A3": 9.3, "Bader_charge_e": -1.87}, "over_the_lowest_form_eV": {"r²SCAN": 0.97}}, {"form": "J", "N": {"height_A": 0.74, "neighbours_A": {"Si": [1.77, 1.81], "Ni": [2.03, 2.12]}, "next_atom_beyond_those_A": 2.73, "Voronoi_volume_A3": 11.0, "Bader_charge_e": -1.87}, "antisites": ["N on Ni"], "atoms_between_sites": ["Ni", "Ni", "Si", "Si"], "host_atoms_well_off_their_sites": 4, "over_the_lowest_form_eV": {"r²SCAN": 1.07}}, {"form": "K", "N": {"height_A": 1.7, "neighbours_A": {"Si": [1.72, 1.83], "Ni": [1.91, 1.92, 1.95]}, "next_atom_beyond_those_A": 2.86, "Voronoi_volume_A3": 8.3, "Bader_charge_e": -2.01}, "over_the_lowest_form_eV": {"r²SCAN": 1.49}}, {"form": "L", "N": {"height_A": 0.86, "neighbours_A": {"Si": [1.86, 1.87, 1.88], "Ni": [1.91, 1.92]}, "next_atom_beyond_those_A": 2.85, "Voronoi_volume_A3": 8.6, "Bader_charge_e": -2.16}, "atoms_between_sites": ["N", "Ni"], "host_atoms_well_off_their_sites": 1, "over_the_lowest_form_eV": {"r²SCAN": 1.5}}], "main_hops": [{"hop": 1, "between_forms": ["D", "I"], "atoms_that_move_A": [["N", 2.25], ["Ni", 1.27]], "N_at_the_top": {"height_A": 0.64, "neighbours_A": {"Si": [1.81, 1.9, 2.18], "Ni": [1.96, 1.97]}, "next_atom_beyond_those_A": 2.77, "Voronoi_volume_A3": 9.5, "Bader_charge_e": -1.91}, "top_over_its_two_ends_eV": {"r²SCAN": [0.69, 0.34]}, "top_over_the_lowest_form_eV": {"r²SCAN": 1.31}}, {"hop": 2, "between_forms": ["J", "F"], "atoms_that_move_A": [["Ni", 1.89], ["N", 1.01]], "N_at_the_top": {"height_A": 0.87, "neighbours_A": {"Si": [1.77, 1.82], "Ni": [2.08, 2.09]}, "next_atom_beyond_those_A": 2.47, "Voronoi_volume_A3": 10.9, "Bader_charge_e": -1.84}, "top_over_its_two_ends_eV": {"r²SCAN": [0.24, 0.69]}, "top_over_the_lowest_form_eV": {"r²SCAN": 1.32}}, {"hop": 3, "between_forms": ["L", "E"], "atoms_that_move_A": [["Ni", 1.74]], "Ni_at_the_top": {"height_A": 0.13, "neighbours_A": {"N": [1.9]}, "next_atom_beyond_those_A": 2.3, "Voronoi_volume_A3": 11.6, "Bader_charge_e": 0.01}, "top_over_its_two_ends_eV": {"r²SCAN": [0.05, 0.93]}, "top_over_the_lowest_form_eV": {"r²SCAN": 1.55}}, {"hop": 4, "between_forms": ["L", "D"], "atoms_that_move_A": [["Ni", 1.79]], "Ni_at_the_top": {"height_A": 0.12, "neighbours_A": {"N": [1.89]}, "next_atom_beyond_those_A": 2.27, "Voronoi_volume_A3": 11.6, "Bader_charge_e": -0.01}, "top_over_its_two_ends_eV": {"r²SCAN": [0.05, 0.93]}, "top_over_the_lowest_form_eV": {"r²SCAN": 1.55}}, {"hop": 5, "between_forms": ["G", "F"], "atoms_that_move_A": [["Ni", 2.91]], "Ni_at_the_top": {"height_A": 0.12, "neighbours_A": {"N": [1.89]}, "next_atom_beyond_those_A": 2.27, "Voronoi_volume_A3": 11.6, "Bader_charge_e": -0.01}, "top_over_its_two_ends_eV": {"r²SCAN": [0.93, 0.93]}, "top_over_the_lowest_form_eV": {"r²SCAN": 1.55}}, {"hop": 6, "between_forms": ["H", "I"], "atoms_that_move_A": [["N", 2.02], ["Si", 1.04]], "N_at_the_top": {"height_A": 0.09, "neighbours_A": {"Si": [1.77], "Ni": [1.93, 1.93]}, "next_atom_beyond_those_A": 2.45, "Voronoi_volume_A3": 10.4, "Bader_charge_e": -1.45}, "top_over_its_two_ends_eV": {"r²SCAN": [0.85, 0.72]}, "top_over_the_lowest_form_eV": {"r²SCAN": 1.69}}, {"hop": 7, "between_forms": ["D", "K"], "atoms_that_move_A": [["N", 2.25], ["Ni", 1.32]], "N_at_the_top": {"height_A": 1.39, "neighbours_A": {"Si": [1.71, 2.29], "Ni": [1.86, 1.92, 1.96]}, "next_atom_beyond_those_A": 2.83, "Voronoi_volume_A3": 9.7, "Bader_charge_e": -1.63}, "top_over_its_two_ends_eV": {"r²SCAN": [1.2, 0.32]}, "top_over_the_lowest_form_eV": {"r²SCAN": 1.82}}, {"hop": 8, "between_forms": ["K", "C"], "atoms_that_move_A": [["N", 2.17], ["Ni", 0.99]], "N_at_the_top": {"height_A": 1.79, "neighbours_A": {"Si": [1.75, 1.79], "Ni": [1.88]}, "next_atom_beyond_those_A": 2.27, "Voronoi_volume_A3": 9.7, "Bader_charge_e": -1.91}, "top_over_its_two_ends_eV": {"r²SCAN": [0.33, 1.29]}, "top_over_the_lowest_form_eV": {"r²SCAN": 1.83}}], "lowest_route_along_[010]": {"hops_in_a_repeat": 8, "repeat_A": {"[010]": 6.69, "[-101]": 0.0}, "highest_hop": 5, "migration_barrier_eV": {"r²SCAN": 1.55, "PBEsol": 1.4, "RPBE": 1.43}}, "lowest_route_along_[-101]": {"hops_in_a_repeat": 14, "repeat_A": {"[010]": 0.0, "[-101]": 7.56}, "highest_hop": 8, "migration_barrier_eV": {"r²SCAN": 1.83, "PBEsol": 1.76, "RPBE": 1.64}}}], "result": {"in the perfect crystal": {"migration_barrier_eV": {"r²SCAN": 0.89, "PBEsol": 0.74, "RPBE": 0.73}}, "along [010]": {"migration_barrier_eV": {"r²SCAN": 1.55, "PBEsol": 1.4, "RPBE": 1.43}}, "along [-101]": {"migration_barrier_eV": {"r²SCAN": 1.83, "PBEsol": 1.76, "RPBE": 1.64}}, "segregation_energy_eV_negative_if_bound": {"r²SCAN": -1.63, "PBEsol": -1.54, "RPBE": -1.48}, "easiest_top_over_the_lowest_state_in_the_perfect_crystal_eV": {"r²SCAN": -0.08, "PBEsol": -0.13, "RPBE": -0.05}, "easiest_direction_less_the_perfect_crystal_eV": {"r²SCAN": 0.67, "PBEsol": 0.66, "RPBE": 0.69}, "agreement": "The methods agree on the sign. In r²SCAN, PBEsol and RPBE the migration barrier is higher along the boundary. They span 0.03 eV, or 4% of the largest.", "with_the_segregation_energy_counted": {"about": "That difference plus the segregation energy is the change in the activation energy of the flux that this defect carries, while it's dilute and in equilibrium with the perfect crystal. A strongly bound one soon fills its sites, and then gains less. Another defect may carry more.", "easiest_direction_less_the_perfect_crystal_eV": {"r²SCAN": -0.97, "PBEsol": -0.87, "RPBE": -0.79}, "agreement": "The methods agree on the sign. In r²SCAN, PBEsol and RPBE that flux has a lower activation energy along the boundary. They span 0.18 eV, or 19% of the largest."}, "log10_rates": {"about": "The common logarithm of (kT/h) exp(−E/kT), per second, with that migration barrier as E. The prefactor is assumed, and entropies and correlation are left out, so it may be off by a few powers of ten. It's for a defect that is already there.", "at_100_C": {"easiest direction": {"r²SCAN": -8.0, "PBEsol": -6.0, "RPBE": -6.4, "spread": 2.0}, "perfect crystal": {"r²SCAN": 0.9, "PBEsol": 2.9, "RPBE": 3.0, "spread": 2.1}}, "at_400_C": {"easiest direction": {"r²SCAN": 1.5, "PBEsol": 2.7, "RPBE": 2.4, "spread": 1.2}, "perfect crystal": {"r²SCAN": 6.5, "PBEsol": 7.6, "RPBE": 7.7, "spread": 1.2}}}}, "structures": {"of": "N as an interstitial, at the boundary, relaxed in r²SCAN", "cell_A": [[6.6893, 7.5588, 0.0], [-6.6893, 7.5588, 0.0], [0.0, 0.0, 26.6576]], "boundary_at_z_A": 13.33, "symbols": "Si Si Ni Ni Ni Ni Ni Si Si Ni Ni Si Si Ni Ni Ni Ni Ni Si Si Si Si Ni Ni Ni Ni Ni Si Si Ni Ni Si Si Ni Ni Ni Ni Ni Si Si Si Si Si Si Si Si Ni Ni Ni Ni Ni Ni Ni Ni Si Si Si Si Si Si Si Si Ni Ni Ni Ni Ni Ni Ni Ni Si Si Si Si Si Si Ni Si Si Ni Ni Ni Ni Ni Si Si Si Si Ni Ni Ni Ni Ni Si Si Ni Si Si Si Si Si Si Ni Ni Ni Ni Ni Ni Ni Ni Si Si Si Si Si Si Si Si Ni Ni Ni Ni Ni Ni Ni Ni Si Si Si Si Si Si Si Si Si Si Si Si Ni Ni Ni Ni Ni Ni Ni Ni Si Si Si Si Si Si Si Si Ni Ni Ni Ni Ni Ni Ni Ni Si Si Si Si Si Si Ni Si Si Ni Ni Ni Ni Ni Si Si Si Si Ni Ni Ni Ni Ni Si Si Ni Si Si Si Si Si Si Ni Ni Ni Ni Ni Ni Ni Ni Si Si Si Si Si Si Si Si Ni Ni Ni Ni Ni Ni Ni Ni Si Si Si Si Si Si N", "lowest_form_A": [[2.51, 5.13, 0.21], [5.85, 4.46, 0.3], [0.57, 6.38, 0.34], [4.44, 6.38, 0.34], [0.96, 4.14, 1.7], [4.05, 4.14, 1.7], [2.51, 0.21, 1.78], [0.84, 1.82, 1.82], [4.18, 1.82, 1.82], [5.85, 0.26, 1.91], [5.85, 4.04, 24.75], [0.84, 5.6, 24.84], [4.18, 5.6, 24.84], [2.51, 3.99, 24.88], [0.96, 0.36, 24.96], [4.05, 0.36, 24.96], [4.44, 2.61, 26.31], [0.57, 2.6, 26.31], [5.85, 0.68, 26.36], [2.51, 1.35, 26.45], [2.51, 12.69, 0.21], [5.85, 12.02, 0.3], [0.57, 13.94, 0.34], [4.44, 13.94, 0.34], [0.96, 11.7, 1.7], [4.05, 11.7, 1.7], [2.51, 7.77, 1.78], [0.84, 9.38, 1.82], [4.18, 9.38, 1.82], [5.85, 7.82, 1.91], [5.85, 11.6, 24.75], [0.84, 13.16, 24.84], [4.18, 13.16, 24.84], [2.51, 11.55, 24.88], [0.96, 7.92, 24.96], [4.05, 7.92, 24.96], [4.44, 10.16, 26.31], [0.57, 10.16, 26.31], [5.85, 8.24, 26.36], [2.51, 8.91, 26.45], [0.83, 6.3, 2.58], [4.18, 6.31, 2.59], [5.85, 4.37, 3.19], [2.51, 4.41, 3.31], [2.51, 1.31, 3.82], [5.84, 1.31, 3.87], [0.84, 2.87, 4.03], [4.18, 2.88, 4.02], [2.5, 6.62, 4.13], [5.86, 6.58, 4.14], [4.17, 0.67, 5.44], [0.87, 0.67, 5.46], [5.85, 4.38, 5.5], [2.51, 4.39, 5.54], [4.18, 5.96, 5.68], [0.83, 5.96, 5.68], [4.18, 2.88, 6.29], [0.85, 2.88, 6.3], [5.82, 0.97, 7.03], [2.54, 0.98, 7.04], [5.86, 5.43, 7.64], [2.5, 5.44, 7.65], [4.18, 7.0, 7.78], [0.78, 7.0, 7.79], [5.82, 3.17, 7.89], [2.53, 3.18, 7.9], [0.8, 4.76, 9.14], [4.18, 4.85, 9.23], [5.75, 0.97, 9.32], [2.61, 0.97, 9.32], [0.88, 2.47, 9.43], [4.18, 2.66, 9.67], [4.18, 7.11, 10.01], [0.74, 7.0, 10.06], [6.03, 5.09, 10.74], [2.33, 5.09, 10.74], [0.86, 3.49, 11.4], [5.83, 1.85, 11.6], [2.53, 1.85, 11.6], [4.18, 5.64, 11.76], [5.93, 7.32, 11.56], [2.43, 7.32, 11.56], [2.1, 4.92, 13.04], [6.25, 4.92, 13.04], [0.79, 6.84, 13.07], [4.18, 7.41, 13.09], [4.18, 3.82, 13.09], [0.91, 3.0, 13.61], [6.16, 1.05, 13.69], [2.2, 1.05, 13.69], [5.61, 3.41, 14.96], [2.75, 3.4, 14.96], [4.18, 7.34, 15.27], [2.56, 5.72, 15.19], [5.79, 5.72, 15.19], [0.87, 7.28, 15.27], [2.53, 1.25, 15.88], [5.83, 1.25, 15.88], [0.92, 3.18, 16.52], [4.18, 3.12, 16.66], [4.18, 6.24, 17.26], [0.85, 6.24, 17.23], [5.84, 4.67, 17.39], [2.52, 4.67, 17.39], [4.18, 0.92, 17.48], [0.87, 0.98, 17.48], [2.5, 6.9, 18.81], [5.86, 6.9, 18.82], [0.86, 3.18, 18.84], [4.18, 3.18, 18.89], [2.52, 1.59, 19.02], [5.84, 1.58, 19.04], [2.51, 4.7, 19.65], [5.85, 4.69, 19.66], [0.82, 6.62, 20.37], [4.18, 6.63, 20.37], [0.84, 2.16, 20.97], [4.18, 2.15, 20.99], [2.51, 0.56, 21.12], [5.85, 0.57, 21.17], [0.84, 4.42, 21.21], [4.18, 4.42, 21.22], [5.85, 2.79, 22.52], [2.51, 2.82, 22.53], [0.83, 6.64, 22.64], [4.18, 6.64, 22.64], [5.86, 5.08, 22.78], [2.5, 5.08, 22.83], [2.51, 0.62, 23.35], [5.85, 0.58, 23.47], [0.83, 2.52, 24.07], [4.18, 2.52, 24.08], [0.83, 13.86, 2.58], [4.18, 13.86, 2.58], [5.86, 11.93, 3.18], [2.51, 11.96, 3.31], [2.5, 8.87, 3.83], [5.86, 8.87, 3.89], [0.82, 10.43, 4.03], [4.18, 10.42, 4.02], [2.51, 14.17, 4.12], [5.85, 14.14, 4.13], [4.18, 8.22, 5.45], [0.81, 8.23, 5.46], [5.86, 11.92, 5.48], [2.5, 11.92, 5.53], [4.18, 13.51, 5.66], [0.84, 13.52, 5.68], [4.18, 10.42, 6.28], [0.81, 10.43, 6.3], [5.87, 8.49, 7.0], [2.49, 8.49, 7.0], [5.83, 12.94, 7.6], [2.53, 12.95, 7.62], [4.18, 14.54, 7.76], [0.89, 14.56, 7.79], [5.86, 10.68, 7.85], [2.5, 10.68, 7.85], [0.87, 12.32, 9.14], [4.18, 12.27, 9.16], [5.9, 8.49, 9.26], [2.46, 8.49, 9.25], [0.78, 10.03, 9.43], [4.18, 10.0, 9.45], [4.18, 14.45, 9.99], [0.93, 14.56, 10.06], [5.86, 12.56, 10.73], [2.5, 12.56, 10.73], [0.8, 11.05, 11.4], [5.87, 9.56, 11.47], [2.49, 9.56, 11.47], [4.18, 11.11, 11.46], [5.7, 14.7, 11.62], [2.66, 14.7, 11.62], [2.29, 12.45, 12.98], [6.07, 12.45, 12.99], [0.88, 14.4, 13.07], [4.18, 13.91, 13.18], [4.18, 10.38, 13.55], [0.76, 10.56, 13.61], [6.02, 8.75, 13.69], [2.34, 8.75, 13.69], [5.82, 10.97, 15.06], [2.54, 10.97, 15.06], [4.18, 14.86, 15.19], [2.49, 13.28, 15.16], [5.87, 13.28, 15.16], [0.8, 14.84, 15.27], [2.48, 8.83, 15.96], [5.88, 8.83, 15.96], [0.75, 10.74, 16.52], [4.18, 10.73, 16.61], [4.18, 13.76, 17.19], [0.82, 13.8, 17.23], [5.88, 12.22, 17.36], [2.48, 12.22, 17.36], [4.18, 8.52, 17.49], [0.8, 8.54, 17.48], [2.51, 14.44, 18.79], [5.85, 14.44, 18.8], [0.81, 10.74, 18.84], [4.18, 10.74, 18.86], [2.49, 9.17, 19.01], [5.87, 9.16, 19.02], [2.5, 12.24, 19.62], [5.86, 12.23, 19.63], [0.84, 14.18, 20.37], [4.18, 14.17, 20.36], [0.83, 9.72, 20.97], [4.18, 9.71, 20.97], [2.5, 8.14, 21.12], [5.86, 8.14, 21.16], [0.84, 11.98, 21.21], [4.18, 11.97, 21.2], [5.85, 10.34, 22.52], [2.51, 10.38, 22.52], [0.84, 14.2, 22.64], [4.18, 14.19, 22.63], [5.85, 12.63, 22.77], [2.51, 12.63, 22.83], [2.51, 8.18, 23.34], [5.85, 8.14, 23.47], [0.83, 10.08, 24.07], [4.18, 10.08, 24.07], [4.18, 2.6, 11.63]], "top_of_the_easiest_route_A": [[2.51, 5.13, 0.21], [5.85, 4.46, 0.3], [0.57, 6.38, 0.34], [4.44, 6.38, 0.34], [0.96, 4.14, 1.7], [4.05, 4.14, 1.7], [2.51, 0.21, 1.78], [0.84, 1.82, 1.82], [4.18, 1.82, 1.82], [5.85, 0.26, 1.91], [5.85, 4.04, 24.75], [0.84, 5.6, 24.84], [4.18, 5.6, 24.84], [2.51, 3.99, 24.88], [0.96, 0.36, 24.96], [4.05, 0.36, 24.96], [4.44, 2.61, 26.31], [0.57, 2.6, 26.31], [5.85, 0.68, 26.36], [2.51, 1.35, 26.45], [2.51, 12.69, 0.21], [5.85, 12.02, 0.3], [0.57, 13.94, 0.34], [4.44, 13.94, 0.34], [0.96, 11.7, 1.7], [4.05, 11.7, 1.7], [2.51, 7.77, 1.78], [0.84, 9.38, 1.82], [4.18, 9.38, 1.82], [5.85, 7.82, 1.91], [5.85, 11.6, 24.75], [0.84, 13.16, 24.84], [4.18, 13.16, 24.84], [2.51, 11.55, 24.88], [0.96, 7.92, 24.96], [4.05, 7.92, 24.96], [4.44, 10.16, 26.31], [0.57, 10.16, 26.31], [5.85, 8.24, 26.36], [2.51, 8.91, 26.45], [0.83, 6.3, 2.58], [4.18, 6.31, 2.58], [5.85, 4.38, 3.18], [2.51, 4.42, 3.31], [2.52, 1.32, 3.82], [5.85, 1.31, 3.87], [0.84, 2.88, 4.01], [4.19, 2.88, 4.02], [2.5, 6.62, 4.13], [5.85, 6.59, 4.12], [4.18, 0.68, 5.45], [0.85, 0.69, 5.42], [5.85, 4.39, 5.48], [2.52, 4.39, 5.54], [4.18, 5.98, 5.66], [0.84, 5.97, 5.68], [4.19, 2.88, 6.28], [0.85, 2.89, 6.28], [5.85, 0.96, 7.03], [2.51, 0.97, 7.0], [5.84, 5.44, 7.58], [2.53, 5.44, 7.65], [4.17, 7.02, 7.76], [0.84, 7.01, 7.79], [5.85, 3.17, 7.86], [2.53, 3.18, 7.86], [0.86, 4.83, 9.17], [4.28, 4.84, 9.25], [5.83, 0.94, 9.3], [2.52, 0.98, 9.26], [0.85, 2.56, 9.44], [4.2, 2.53, 9.46], [4.2, 7.1, 10.0], [0.85, 7.01, 10.07], [5.87, 5.03, 10.91], [2.57, 5.12, 10.73], [0.89, 3.67, 11.41], [5.85, 1.99, 11.54], [2.47, 2.0, 11.51], [4.16, 3.55, 11.46], [5.92, 7.65, 11.4], [2.55, 7.24, 11.59], [2.54, 4.96, 12.98], [6.23, 4.41, 13.21], [0.84, 6.64, 13.09], [4.22, 6.84, 13.05], [4.2, 2.95, 13.6], [0.84, 2.96, 13.52], [5.78, 1.09, 13.71], [2.54, 1.19, 13.68], [5.88, 3.24, 15.18], [2.5, 3.42, 15.06], [4.31, 7.25, 15.22], [2.58, 5.72, 15.15], [5.88, 5.55, 15.28], [0.9, 7.31, 15.2], [2.46, 1.22, 15.92], [5.85, 1.13, 15.99], [0.84, 3.17, 16.61], [4.17, 3.1, 16.62], [4.21, 6.2, 17.24], [0.86, 6.21, 17.19], [5.86, 4.61, 17.44], [2.53, 4.66, 17.38], [4.13, 0.92, 17.51], [0.81, 0.94, 17.48], [2.53, 6.87, 18.81], [5.86, 6.87, 18.83], [0.83, 3.17, 18.87], [4.18, 3.15, 18.88], [2.49, 1.58, 19.04], [5.85, 1.57, 19.03], [2.51, 4.67, 19.65], [5.85, 4.66, 19.68], [0.84, 6.61, 20.36], [4.19, 6.6, 20.39], [0.83, 2.15, 20.99], [4.18, 2.13, 20.99], [2.5, 0.55, 21.13], [5.85, 0.56, 21.17], [0.84, 4.41, 21.21], [4.17, 4.4, 21.23], [5.85, 2.78, 22.53], [2.5, 2.82, 22.53], [0.83, 6.63, 22.63], [4.18, 6.63, 22.65], [5.85, 5.07, 22.78], [2.5, 5.07, 22.83], [2.51, 0.62, 23.35], [5.85, 0.58, 23.47], [0.83, 2.52, 24.08], [4.18, 2.52, 24.08], [0.83, 13.87, 2.58], [4.18, 13.86, 2.58], [5.85, 11.93, 3.19], [2.5, 11.97, 3.31], [2.5, 8.88, 3.82], [5.85, 8.88, 3.87], [0.82, 10.44, 4.01], [4.18, 10.44, 4.01], [2.51, 14.18, 4.12], [5.85, 14.14, 4.14], [4.16, 8.25, 5.42], [0.83, 8.23, 5.45], [5.85, 11.95, 5.5], [2.5, 11.95, 5.53], [4.18, 13.53, 5.69], [0.83, 13.54, 5.65], [4.17, 10.45, 6.27], [0.82, 10.44, 6.28], [5.85, 8.53, 6.95], [2.5, 8.53, 6.99], [5.85, 12.99, 7.64], [2.48, 13.0, 7.64], [4.17, 14.57, 7.8], [0.83, 14.59, 7.74], [5.85, 10.74, 7.83], [2.48, 10.74, 7.84], [0.74, 12.39, 9.21], [4.15, 12.39, 9.17], [5.85, 8.6, 9.18], [2.51, 8.52, 9.24], [0.82, 10.06, 9.42], [4.16, 10.12, 9.42], [4.13, 14.58, 10.1], [0.82, 14.63, 9.95], [5.84, 12.66, 10.71], [2.43, 12.7, 10.72], [0.9, 11.07, 11.4], [5.83, 9.82, 11.55], [2.54, 9.52, 11.47], [4.07, 11.22, 11.41], [5.85, 14.79, 11.61], [2.37, 14.82, 11.6], [2.38, 12.55, 12.99], [5.8, 12.52, 12.96], [0.7, 14.36, 13.08], [4.1, 14.32, 13.07], [4.16, 10.69, 13.56], [0.89, 10.16, 13.53], [5.76, 8.84, 13.67], [2.71, 8.73, 13.67], [5.87, 11.03, 15.06], [2.46, 10.96, 15.07], [4.13, 14.86, 15.23], [2.45, 13.28, 15.18], [5.85, 13.34, 15.13], [0.7, 14.85, 15.22], [2.57, 8.77, 15.92], [5.85, 8.88, 15.92], [0.86, 10.64, 16.67], [4.17, 10.73, 16.59], [4.16, 13.77, 17.2], [0.82, 13.77, 17.23], [5.85, 12.24, 17.37], [2.5, 12.21, 17.39], [4.21, 8.49, 17.48], [0.88, 8.46, 17.51], [2.49, 14.43, 18.81], [5.85, 14.43, 18.8], [0.84, 10.71, 18.9], [4.18, 10.73, 18.86], [2.53, 9.14, 19.03], [5.85, 9.14, 19.04], [2.51, 12.24, 19.65], [5.85, 12.24, 19.64], [0.83, 14.16, 20.39], [4.18, 14.17, 20.36], [0.84, 9.69, 21.0], [4.19, 9.71, 20.98], [2.52, 8.11, 21.13], [5.86, 8.12, 21.18], [0.85, 11.96, 21.23], [4.18, 11.97, 21.21], [5.85, 10.34, 22.53], [2.51, 10.38, 22.53], [0.83, 14.19, 22.65], [4.18, 14.19, 22.64], [5.85, 12.63, 22.78], [2.51, 12.63, 22.84], [2.51, 8.17, 23.35], [5.85, 8.14, 23.48], [0.83, 10.08, 24.08], [4.18, 10.08, 24.08], [5.74, 6.06, 12.42]]}, "notes_on_the_results": {"doubts": ["For N as an interstitial, at the boundary: its route along [010] passes a form with an atom on another element's site, and such routes weren't sought systematically.", "For N as an interstitial, at the boundary: its lowest form also has Ni and Si of the clean cell over 0.7 Å from any site, as when the guest pushes an atom aside or takes its place. Its routes don't pass that form, so its barriers assume equilibrium between the forms, and leaving it may take more."]}, "run_times": ["search for forms and paths on the learned potential PET-MAD (225 atoms): 14,429 s on 16 vCPUs (AMD EPYC).", "r²SCAN relaxations of forms, paths and saddles in the DFT code, 39 runs (225 atoms): 207 to 2,425 s each on 16 vCPUs (AMD EPYC, AMD EPYC 9755, Intel Xeon, Intel Xeon 6975P-C, Intel Xeon Platinum 8375C).", "search for forms and paths on the learned potential PET-MAD, 10 runs (97 to 225 atoms): 2 to 1,848 s each on 8 vCPUs (AMD EPYC, Intel Xeon).", "r²SCAN single point, with a search for lower electronic states, in the DFT code, 21 runs (224 to 225 atoms): 56 to 78 s each on one H100.", "PBEsol stresses of the perfect crystal, for its lattice, in the DFT code (8 atoms): 54 s on 16 vCPUs (AMD EPYC).", "PBEsol single point, with a search for lower electronic states, in the DFT code, 7 runs (224 to 225 atoms): 33 to 37 s each on one H100.", "RPBE stresses of the perfect crystal, for its lattice, in the DFT code (8 atoms): 49 s on 16 vCPUs (AMD EPYC).", "RPBE single point, with a search for lower electronic states, in the DFT code, 7 runs (224 to 225 atoms): 35 to 38 s each on one H100.", "r²SCAN relaxations of forms, paths and saddles in the DFT code, 6 runs (97 atoms): 341 to 1,306 s each on 8 vCPUs (AMD EPYC, Intel Xeon).", "r²SCAN single point, with a search for lower electronic states, in the DFT code, 8 runs (96 to 97 atoms): 354 to 2,541 s each on 8 vCPUs (AMD EPYC, Intel Xeon).", "PBEsol single point, with a search for lower electronic states, in the DFT code, 4 runs (96 to 97 atoms): 261 to 326 s each on 8 vCPUs (AMD EPYC).", "RPBE single point, with a search for lower electronic states, in the DFT code, 4 runs (96 to 97 atoms): 272 to 700 s each on 8 vCPUs (AMD EPYC, Intel Xeon)."]}